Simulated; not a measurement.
{"reaction": "MoO2Cl2 + HBr → MoO2BrCl + HCl", "what": "Protolysis in the gas: the Br of HBr takes the place of Cl on Mo, and that leaves with its H.", "about": "One reaction of two uncharged molecules in the gas. The first is a precursor for atomic layer or chemical vapour deposition, a fragment of one or the product of its earlier exchanges, and the other a co-reactant, etchant, by-product or radical that it may meet. Such reactions run where doses overlap, and are only analogues of those on a surface. The reaction was listed by rule, so the same pair may react faster in another way, and its molecules may never have been made. Each is taken as a monomer, though some, such as BH3 and many of Al's, dimerise. Formulas show which atoms are joined, and no multiple bonds.", "method": {"program": "PySCF 2.15.1, in Gaussian basis sets with density fitting. Elements beyond Kr have scalar-relativistic core potentials, and lighter ones no relativity.", "search": "The learned potential OrbMol-v2 searched each molecule's shapes, conformers and spins. It sought the path from random guesses with the bonds half made, and by drawing the free molecules together, and followed each saddle down on both sides. Isomers of one complex are taken to interconvert freely.", "structures": "The lowest few forms of each molecule and the lowest path's saddles were relaxed in ωB97X-D3(BJ), in def2-TZVP with def2-SVP on C and H. So were that path's intermediates, and the reactants' complex and the deepest one where the potential binds them by over 34 kJ/mol, in one whole spin. That functional also gave the harmonic vibrations (by finite differences), the dipoles, the Mayer bond orders and the Hirshfeld charges, whose free atoms are spherical, spin-restricted Hartree–Fock ones.", "energies": "Single points on those structures in def2-TZVPD, with no counterpoise correction. ωB97M-V is the main method, and each molecule has the spin that is lowest in it. Open shells are unrestricted, and so is a singlet saddle, pair's complex or molecule with a partly filled d shell, where ωB97X-D3(BJ) finds that lower. Those states were tested for stability only in that functional, from which the others start. The d⁰ molecules of Cr, Ru and Os were tested too, unless a doubt says otherwise, but are taken as open shells only where all four functionals prefer that by 8 kJ/mol or more, since exact exchange favours it. Other singlet molecules are restricted and untested. r²SCAN has no exact exchange, and usually puts barriers too low. Spin–orbit coupling is left out, but for the levels of free O, OH and halogen atoms, which are from separate first-order PBE0 runs in our DFT code.", "CCSD(T)": "On restricted Hartree–Fock orbitals with a frozen core, in def2-TZVPP, plus MP2's change on going to def2-QZVPP. It isn't extrapolated to a complete basis. Transition metals' outer s and p shells, and the d shells of Ga to Br and In to I, are correlated in these valence bases with no counterpoise correction, which overbinds their saddles and complexes (by up to 26 kJ/mol, or 39%, in a few tests in MP2).", "thermal_terms": "Ideal gases at 1 bar, of rigid rotors with unscaled harmonic vibrations, each in one conformer. The entropy of modes under about 100 cm⁻¹ is damped by Grimme's formula. All the methods share these terms.", "rates": "Transition-state theory from the free reactants over each saddle, with Eckart's tunnelling. That is in series with their meeting, as hard spheres 5 Å across, and with the products' parting, by detailed balance with such a meeting (or for a single product, with its falling apart at kT/h). They're forward rates, in the limit of high pressure, with any complex in a steady state. An error of 10 kJ/mol changes one eightfold at 300 °C. The shared entropies' error can be tenfold too, and isn't in the spread."}, "known_errors": ["Against measurements on small molecules, ωB97M-V missed three of our five marks. Its reaction enthalpies are off by 7 kJ/mol on average (8%) in 27 cases with no transition metal, which passed, and by 20 (24%) in 14 with one, which missed. Its 16 rates of abstraction are off threefold on average, which passed. Its 12 other rates are off twentyfold, and their changes between like cases by 106%, which missed. The worst are its only two of transition metals: Ti(NMe2)4 with NH3 is ten million times too slow, for no known reason, and Fe(CO)4 with H2, which changes spin, 20,000 times too fast. Its 20 activation energies are off by 7 kJ/mol (42%), which missed. In that order CCSD(T), which lacks that Ti case, is off by 6%, 16%, elevenfold, eightfold and 21%. Four more cases have no calculated rate. Nearly all the rates are of silanes and germanes, and none is of Mo, W, Ru, Rh or Ir, nor of an exchange between centres, a silylation, an addition to an oxo or a transfer of O.", "In 47 random cases with a rate, most of them small, a separate search from other random starts gave one over ten times higher in 1 (2%), by 300,000 times, and over ten times lower in 2.", "DFT refines only the potential's lowest saddle for a stage, unless that fails. "], "molecules": {"MoO2Cl2": {"spin": "singlet", "reacting_bonds": ["Mo–Cl 2.24 Å, order 1.00"], "charges_e": ["Mo +0.89"], "dipole_D": 1.02, "symmetry_number": 2}, "HBr": {"spin": "singlet", "reacting_bonds": ["H–Br 1.42 Å, order 0.99"], "dipole_D": 0.95, "symmetry_number": 1}, "MoO2BrCl": {"spin": "singlet", "reacting_bonds": ["Mo–Br 2.39 Å, order 1.02"], "charges_e": ["Mo +0.86"], "dipole_D": 1.15, "symmetry_number": 1}, "HCl": {"spin": "singlet", "reacting_bonds": ["H–Cl 1.28 Å, order 0.99"], "dipole_D": 1.26, "symmetry_number": 1}}, "reaction_enthalpy_at_298_K_kJ_mol": {"ωB97M-V": -3.7, "PW6B95-D3(BJ)": -5.6, "PBE0-D3(BJ)": -5.6, "r²SCAN-D4": -3.6, "CCSD(T)": -7.5, "range": "3.9 kJ/mol, of values near zero", "signs": "agree"}, "of_which_zero_point_kJ_mol": 0.7, "reaction_entropy_at_298_K_J_mol_K": 4.8, "ωB97M-V_reaction_free_energy_at_1_bar_kJ_mol": {"100 °C": -5.4, "200 °C": -5.8, "300 °C": -6.2, "400 °C": -6.6}, "paths": [{"whole_spin": "singlet", "tries": 192, "path": "The lowest found. A lower one may exist.", "stages": [{"saddle_between": "the reactants' complex and the products' complex, by descents in DFT", "imaginary_mode_cm-1": "488i", "enthalpy_over_the_free_reactants_at_298_K_kJ_mol": {"ωB97M-V": 53.4, "PW6B95-D3(BJ)": 48.8, "PBE0-D3(BJ)": 39.2, "r²SCAN-D4": 37.1, "CCSD(T)": 45.3, "range": "16.3 kJ/mol, 36% of their mean size", "signs": "agree"}, "of_which_zero_point_kJ_mol": -2.5, "entropy_at_298_K_J_mol_K": -146.9, "parting": ["Mo–Cl 2.49 Å, order 0.64", "H–Br 1.62 Å, order 0.55"], "forming": ["Mo–Br 2.68 Å, order 0.59", "H–Cl 1.62 Å, order 0.37"], "charge_on_the_first_reactants_atoms_e": -0.05, "structure_Å": "Mo 0.00 0.00 0.00; Cl -0.93 1.74 1.53; Cl -2.06 0.05 -0.94; O 1.00 0.31 -1.28; O 0.19 -1.60 0.40; Br 1.95 0.68 1.71; H 0.60 1.53 2.02"}]}], "rates": {"°C": [100, 200, 300, 400], "log10_rate_constant_cm3_per_molecule_and_s": {"ωB97M-V": [-21.5, -19.8, -18.6, -17.8], "PW6B95-D3(BJ)": [-20.9, -19.3, -18.2, -17.4], "PBE0-D3(BJ)": [-19.5, -18.2, -17.3, -16.7], "r²SCAN-D4": [-19.2, -18.0, -17.2, -16.5], "CCSD(T)": [-20.4, -18.9, -17.9, -17.2], "range": [2.3, 1.8, 1.4, 1.3]}, "ωB97M-V_log10_chance_per_collision": [-12.0, -10.3, -9.2, -8.4], "ωB97M-V_limited_at_300_°C_by": "a saddle", "ωB97M-V_tunnelling_factor_at_the_highest_saddle": [1.2, 1.1, 1.1, 1.1]}, "run_times": ["search over shapes, conformers and spins, with the learned potential OrbMol-v2, 4 runs (2 to 5 atoms): 10 to 24 s each on 4 vCPUs (AMD EPYC).", "ωB97X-D3(BJ) relaxations and vibrations, and single points in four functionals, in PySCF, 2 runs (5 atoms): 182 to 234 s each on 8 vCPUs (AMD EPYC, Intel Xeon).", "ωB97X-D3(BJ) relaxations and vibrations, and single points in four functionals, in PySCF, 2 runs (2 atoms): 8 to 10 s each on 4 vCPUs (AMD EPYC).", "search for a reaction's path, with the learned potential OrbMol-v2, 2 runs (7 atoms): 104 to 197 s each on 16 vCPUs (AMD EPYC, Intel Xeon).", "ωB97X-D3(BJ) saddle search and vibrations, and single points in four functionals, in PySCF (7 atoms): 1,657 s on 8 vCPUs (AMD EPYC).", "CCSD(T) in a triple-zeta basis, and MP2 in that and a quadruple-zeta one, in PySCF (7 atoms): 858 s on 16 vCPUs (AMD EPYC).", "CCSD(T) in a triple-zeta basis, and MP2 in that and a quadruple-zeta one, in PySCF, 2 runs (5 atoms): 304 to 351 s each on 8 vCPUs (AMD EPYC).", "CCSD(T) in a triple-zeta basis, and MP2 in that and a quadruple-zeta one, in PySCF, 2 runs (2 atoms): 4 to 6 s each on 4 vCPUs (AMD EPYC)."]}